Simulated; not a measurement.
{"series": "Selective deposition: CoCp(CO)₂ [dicarbonyl(cyclopentadienyl)cobalt] on a layer of AcOH [acetic acid] on each surface", "what_changes": "the surface", "about": "These values are gathered from the members' own records, and the series may have further members that aren't given here. A pair of members is compared in the methods that have both. The methods disagree on it if two put it in opposite orders, each by more than any stated margin, and it's otherwise too close to tell if one is within that margin. Signs are counted likewise. A percentage is null where the mean size is within the margin. Agreement between methods doesn't show that they're right.", "quantities": [{"quantity": "the whole precursor's adsorption energy on the full layer, in eV", "methods_and_checks": ["Plane-wave PAW DFT on slabs in the DFT code. Learned potentials proposed the structures, r²SCAN+rVV10 converged them, and any other method is a single point on those. Energies have no zero-point terms. Each member has the fastest of its searched reactions, by transition-state theory at 250 °C and 10 Pa, so the sort can change along the series. A product can fall back until its by-product leaves, or until a further step uses it up, which is assumed to take a second. An H atom that splits off an arriving molecule on a metal is assumed not to return. The layer is one packing in a small periodic cell, on an ideal slab, and a missing molecule repeats in every cell. A real layer has a range of gaps, and boundaries and dirt, and can spread aside to make room. A co-reactant can also change it, as by hydrolysing a silane's remaining ligands. So these numbers don't say whether a real film grows. No barrier in a layer has been checked against a measurement. Forty cases on layers were searched again, from another seed and with twice the effort. In r²SCAN+rVV10, 76 bound states moved by 0.06 eV on average (5% of the binding), and three were lower by 0.2 to 0.9 eV. 126 reactions' tops moved by 0.15 eV (13% of their mean distance from the gas's level): 12 were lower by 0.2 to 1.3 eV, and 14 higher by 0.2 to 1.0. So the fastest rate at 250 °C moved over a hundredfold on 17 of 75 faces. Both searches share their potentials and their rules for sites, and can miss the same path. These are calculated steps on ideal slabs, and no forecast of whether or where a film grows, even where the methods agree. A rule that we built on such steps called 22 of 50 published cases of selective deposition rightly (44%), where always saying “no selectivity” gets 25."], "members": [{"member": "amorphous SiO₂ with 4.1 OH per nm²", "r²SCAN+rVV10": -0.69, "rev-vdW-DF2": -0.56, "optB88-vdW": -0.82, "HSE06-D3(BJ)": -0.66, "ωB97M-V": -0.72}, {"member": "bare Co(0001)", "r²SCAN+rVV10": -0.38, "rev-vdW-DF2": -0.45, "optB88-vdW": -0.62}, {"member": "bare Cu(111)", "r²SCAN+rVV10": -0.45, "rev-vdW-DF2": -0.37, "optB88-vdW": -0.57}, {"member": "bare Ru(0001)", "r²SCAN+rVV10": -0.48, "rev-vdW-DF2": -0.37, "optB88-vdW": -0.57}, {"member": "methylated amorphous SiO₂ (a model of SiOCH), with 2.8 Si–CH₃ and 1.4 OH per nm²", "r²SCAN+rVV10": -0.73, "rev-vdW-DF2": -0.59, "optB88-vdW": -0.93, "HSE06-D3(BJ)": -0.77, "ωB97M-V": -0.82}], "agreement": {"margin": 0.1, "all methods": {"on_each_member's_sign": {"agree": 5, "disagree": 0}, "on_each_pair's_order": {"agree": 6, "disagree": 0, "too_close_to_tell": 4}}, "rev-vdW-DF2 against r²SCAN+rVV10": {"on_each_member's_sign": {"agree": 5, "disagree": 0}, "on_each_pair's_order": {"agree": 6, "disagree": 0, "too_close_to_tell": 4}, "mean_difference": 0.078, "mean_absolute_difference_as_percent_of_the_mean_size": 19.4, "mean_absolute_difference_in_changes_between_members_as_percent_of_their_mean_size": 50.0}, "optB88-vdW against r²SCAN+rVV10": {"on_each_member's_sign": {"agree": 5, "disagree": 0}, "on_each_pair's_order": {"agree": 6, "disagree": 0, "too_close_to_tell": 4}, "mean_difference": -0.156, "mean_absolute_difference_as_percent_of_the_mean_size": 28.6, "mean_absolute_difference_in_changes_between_members_as_percent_of_their_mean_size": 40.4}, "HSE06-D3(BJ) against r²SCAN+rVV10": {"on_each_member's_sign": {"agree": 2, "disagree": 0}, "on_each_pair's_order": {"agree": 0, "disagree": 0, "too_close_to_tell": 1}, "mean_difference": -0.005, "mean_absolute_difference_as_percent_of_the_mean_size": 4.9, "mean_absolute_difference_in_changes_between_members_as_percent_of_their_mean_size": null}, "ωB97M-V against r²SCAN+rVV10": {"on_each_member's_sign": {"agree": 2, "disagree": 0}, "on_each_pair's_order": {"agree": 0, "disagree": 0, "too_close_to_tell": 1}, "mean_difference": -0.06, "mean_absolute_difference_as_percent_of_the_mean_size": 8.5, "mean_absolute_difference_in_changes_between_members_as_percent_of_their_mean_size": null}}}, {"quantity": "the energy of the fastest reaction's top on the full layer, from the reactants, in eV", "methods_and_checks": ["Plane-wave PAW DFT on slabs in the DFT code. Learned potentials proposed the structures, r²SCAN+rVV10 converged them, and any other method is a single point on those. Energies have no zero-point terms. Each member has the fastest of its searched reactions, by transition-state theory at 250 °C and 10 Pa, so the sort can change along the series. A product can fall back until its by-product leaves, or until a further step uses it up, which is assumed to take a second. An H atom that splits off an arriving molecule on a metal is assumed not to return. The layer is one packing in a small periodic cell, on an ideal slab, and a missing molecule repeats in every cell. A real layer has a range of gaps, and boundaries and dirt, and can spread aside to make room. A co-reactant can also change it, as by hydrolysing a silane's remaining ligands. So these numbers don't say whether a real film grows. No barrier in a layer has been checked against a measurement. Forty cases on layers were searched again, from another seed and with twice the effort. In r²SCAN+rVV10, 76 bound states moved by 0.06 eV on average (5% of the binding), and three were lower by 0.2 to 0.9 eV. 126 reactions' tops moved by 0.15 eV (13% of their mean distance from the gas's level): 12 were lower by 0.2 to 1.3 eV, and 14 higher by 0.2 to 1.0. So the fastest rate at 250 °C moved over a hundredfold on 17 of 75 faces. Both searches share their potentials and their rules for sites, and can miss the same path. These are calculated steps on ideal slabs, and no forecast of whether or where a film grows, even where the methods agree. A rule that we built on such steps called 22 of 50 published cases of selective deposition rightly (44%), where always saying “no selectivity” gets 25."], "members": [{"member": "amorphous SiO₂ with 4.1 OH per nm²", "note": "[C₂H₃O₂]* + CoCp(CO)₂ → [C₂H₃O₂]Co(C₅H₅)(CO)* + CO, where the inhibitor's group is in square brackets.", "r²SCAN+rVV10": 1.26, "rev-vdW-DF2": 1.38, "optB88-vdW": 1.09, "HSE06-D3(BJ)": 1.16, "ωB97M-V": 0.98}, {"member": "bare Co(0001)", "note": "[C₂H₃O₂]* + CoCp(CO)₂ → [C₂H₃O₂]Co(C₅H₅)(CO)* + CO, where the inhibitor's group is in square brackets. It rises to its products."}, {"member": "bare Cu(111)", "note": "[C₂H₃O₂]* + CoCp(CO)₂ → [C₂H₃O₂]Co(C₅H₅)(CO)* + CO, where the inhibitor's group is in square brackets. The single point of the reaction's top lies 0.24 eV below the run that made its structure, so the two are probably in different electronic states.", "r²SCAN+rVV10": 1.28, "rev-vdW-DF2": 1.43, "optB88-vdW": 1.15}, {"member": "bare Ru(0001)", "note": "[C₂H₃O₂]* + CoCp(CO)₂ → [C₂H₃O₂]Co(C₅H₅)(CO)* + CO, where the inhibitor's group is in square brackets. The single point of the reaction's top lies 0.06 eV below the run that made its structure, so the two are probably in different electronic states.", "r²SCAN+rVV10": 1.93, "rev-vdW-DF2": 2.02, "optB88-vdW": 1.71}, {"member": "methylated amorphous SiO₂ (a model of SiOCH), with 2.8 Si–CH₃ and 1.4 OH per nm²", "note": "CoCp(CO)₂ → Co(C₅H₅)(CO)* + CO.", "r²SCAN+rVV10": 1.45, "rev-vdW-DF2": 1.6, "optB88-vdW": 1.27, "HSE06-D3(BJ)": 1.09, "ωB97M-V": 0.87}], "agreement": {"margin": 0.1, "all methods": {"on_each_member's_sign": {"agree": 4, "disagree": 0}, "on_each_pair's_order": {"agree": 4, "disagree": 1, "too_close_to_tell": 1}}, "rev-vdW-DF2 against r²SCAN+rVV10": {"on_each_member's_sign": {"agree": 4, "disagree": 0}, "on_each_pair's_order": {"agree": 5, "disagree": 0, "too_close_to_tell": 1}, "mean_difference": 0.128, "mean_absolute_difference_as_percent_of_the_mean_size": 8.6, "mean_absolute_difference_in_changes_between_members_as_percent_of_their_mean_size": 9.6}, "optB88-vdW against r²SCAN+rVV10": {"on_each_member's_sign": {"agree": 4, "disagree": 0}, "on_each_pair's_order": {"agree": 5, "disagree": 0, "too_close_to_tell": 1}, "mean_difference": -0.175, "mean_absolute_difference_as_percent_of_the_mean_size": 11.8, "mean_absolute_difference_in_changes_between_members_as_percent_of_their_mean_size": 12.8}, "HSE06-D3(BJ) against r²SCAN+rVV10": {"on_each_member's_sign": {"agree": 2, "disagree": 0}, "on_each_pair's_order": {"agree": 0, "disagree": 0, "too_close_to_tell": 1}, "mean_difference": -0.23, "mean_absolute_difference_as_percent_of_the_mean_size": 17.0, "mean_absolute_difference_in_changes_between_members_as_percent_of_their_mean_size": 136.8}, "ωB97M-V against r²SCAN+rVV10": {"on_each_member's_sign": {"agree": 2, "disagree": 0}, "on_each_pair's_order": {"agree": 0, "disagree": 1}, "mean_difference": -0.43, "mean_absolute_difference_as_percent_of_the_mean_size": 31.7, "mean_absolute_difference_in_changes_between_members_as_percent_of_their_mean_size": 157.9}}}, {"quantity": "the whole precursor's adsorption energy on the layer with one molecule missing, in eV", "methods_and_checks": ["Plane-wave PAW DFT on slabs in the DFT code. Learned potentials proposed the structures, r²SCAN+rVV10 converged them, and any other method is a single point on those. Energies have no zero-point terms. Each member has the fastest of its searched reactions, by transition-state theory at 250 °C and 10 Pa, so the sort can change along the series. A product can fall back until its by-product leaves, or until a further step uses it up, which is assumed to take a second. An H atom that splits off an arriving molecule on a metal is assumed not to return. The layer is one packing in a small periodic cell, on an ideal slab, and a missing molecule repeats in every cell. A real layer has a range of gaps, and boundaries and dirt, and can spread aside to make room. A co-reactant can also change it, as by hydrolysing a silane's remaining ligands. So these numbers don't say whether a real film grows. No barrier in a layer has been checked against a measurement. Forty cases on layers were searched again, from another seed and with twice the effort. In r²SCAN+rVV10, 76 bound states moved by 0.06 eV on average (5% of the binding), and three were lower by 0.2 to 0.9 eV. 126 reactions' tops moved by 0.15 eV (13% of their mean distance from the gas's level): 12 were lower by 0.2 to 1.3 eV, and 14 higher by 0.2 to 1.0. So the fastest rate at 250 °C moved over a hundredfold on 17 of 75 faces. Both searches share their potentials and their rules for sites, and can miss the same path. These are calculated steps on ideal slabs, and no forecast of whether or where a film grows, even where the methods agree. A rule that we built on such steps called 22 of 50 published cases of selective deposition rightly (44%), where always saying “no selectivity” gets 25."], "members": [{"member": "amorphous SiO₂ with 4.1 OH per nm²", "r²SCAN+rVV10": -0.69, "rev-vdW-DF2": -0.61, "optB88-vdW": -0.81, "HSE06-D3(BJ)": -0.68}, {"member": "bare Co(0001)", "r²SCAN+rVV10": -0.49, "rev-vdW-DF2": -0.58, "optB88-vdW": -0.77}, {"member": "bare Cu(111)", "r²SCAN+rVV10": -0.69, "rev-vdW-DF2": -0.55, "optB88-vdW": -0.78}, {"member": "bare Ru(0001)", "r²SCAN+rVV10": -0.52, "rev-vdW-DF2": -0.42, "optB88-vdW": -0.62}], "agreement": {"margin": 0.1, "all methods": {"on_each_member's_sign": {"agree": 4, "disagree": 0}, "on_each_pair's_order": {"agree": 2, "disagree": 0, "too_close_to_tell": 4}}, "rev-vdW-DF2 against r²SCAN+rVV10": {"on_each_member's_sign": {"agree": 4, "disagree": 0}, "on_each_pair's_order": {"agree": 2, "disagree": 0, "too_close_to_tell": 4}, "mean_difference": 0.0575, "mean_absolute_difference_as_percent_of_the_mean_size": 17.2, "mean_absolute_difference_in_changes_between_members_as_percent_of_their_mean_size": 92.2}, "optB88-vdW against r²SCAN+rVV10": {"on_each_member's_sign": {"agree": 4, "disagree": 0}, "on_each_pair's_order": {"agree": 2, "disagree": 0, "too_close_to_tell": 4}, "mean_difference": -0.148, "mean_absolute_difference_as_percent_of_the_mean_size": 24.7, "mean_absolute_difference_in_changes_between_members_as_percent_of_their_mean_size": 76.6}}}, {"quantity": "the energy of the fastest reaction's top on the layer with one molecule missing, from the reactants, in eV", "methods_and_checks": ["Plane-wave PAW DFT on slabs in the DFT code. Learned potentials proposed the structures, r²SCAN+rVV10 converged them, and any other method is a single point on those. Energies have no zero-point terms. Each member has the fastest of its searched reactions, by transition-state theory at 250 °C and 10 Pa, so the sort can change along the series. A product can fall back until its by-product leaves, or until a further step uses it up, which is assumed to take a second. An H atom that splits off an arriving molecule on a metal is assumed not to return. The layer is one packing in a small periodic cell, on an ideal slab, and a missing molecule repeats in every cell. A real layer has a range of gaps, and boundaries and dirt, and can spread aside to make room. A co-reactant can also change it, as by hydrolysing a silane's remaining ligands. So these numbers don't say whether a real film grows. No barrier in a layer has been checked against a measurement. Forty cases on layers were searched again, from another seed and with twice the effort. In r²SCAN+rVV10, 76 bound states moved by 0.06 eV on average (5% of the binding), and three were lower by 0.2 to 0.9 eV. 126 reactions' tops moved by 0.15 eV (13% of their mean distance from the gas's level): 12 were lower by 0.2 to 1.3 eV, and 14 higher by 0.2 to 1.0. So the fastest rate at 250 °C moved over a hundredfold on 17 of 75 faces. Both searches share their potentials and their rules for sites, and can miss the same path. These are calculated steps on ideal slabs, and no forecast of whether or where a film grows, even where the methods agree. A rule that we built on such steps called 22 of 50 published cases of selective deposition rightly (44%), where always saying “no selectivity” gets 25."], "members": [{"member": "amorphous SiO₂ with 4.1 OH per nm²", "note": "[C₂H₃O₂]* + CoCp(CO)₂ → [C₂H₃O₂]Co(C₅H₅)(CO)* + CO, where the inhibitor's group is in square brackets.", "r²SCAN+rVV10": 1.24, "rev-vdW-DF2": 1.38, "optB88-vdW": 1.06, "HSE06-D3(BJ)": 1.02}, {"member": "bare Co(0001)", "note": "CoCp(CO)₂ → Co(C₅H₅)(CO)* + CO*. Its top is a constrained structure, and no saddle. Somewhere on its path inhibitors have moved across the face, with no barrier calculated for that.", "r²SCAN+rVV10": -0.05, "rev-vdW-DF2": 0.2, "optB88-vdW": -0.06}, {"member": "bare Cu(111)", "note": "[C₂H₃O₂]* + CoCp(CO)₂ → [C₂H₃O₂]Co(C₅H₅)(CO)* + CO, where the inhibitor's group is in square brackets.", "r²SCAN+rVV10": 1.09, "rev-vdW-DF2": 1.39, "optB88-vdW": 1.02}], "agreement": {"margin": 0.1, "all methods": {"on_each_member's_sign": {"agree": 2, "disagree": 0, "too_close_to_tell": 1}, "on_each_pair's_order": {"agree": 2, "disagree": 0, "too_close_to_tell": 1}}, "rev-vdW-DF2 against r²SCAN+rVV10": {"on_each_member's_sign": {"agree": 2, "disagree": 0, "too_close_to_tell": 1}, "on_each_pair's_order": {"agree": 2, "disagree": 0, "too_close_to_tell": 1}, "mean_difference": 0.23, "mean_absolute_difference_as_percent_of_the_mean_size": 29.0, "mean_absolute_difference_in_changes_between_members_as_percent_of_their_mean_size": 12.4}, "optB88-vdW against r²SCAN+rVV10": {"on_each_member's_sign": {"agree": 2, "disagree": 0, "too_close_to_tell": 1}, "on_each_pair's_order": {"agree": 2, "disagree": 0, "too_close_to_tell": 1}, "mean_difference": -0.0867, "mean_absolute_difference_as_percent_of_the_mean_size": 10.9, "mean_absolute_difference_in_changes_between_members_as_percent_of_their_mean_size": 13.2}}}]}